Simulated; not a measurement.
{"formula": "Na6At5Cl", "space_group": "C2/m", "property": "Bader charges", "method": {"name": "r²SCAN+rVV10, with Bader's analysis of the density", "program": "our DFT code", "known_error": "In our tests on over 100 crystals, our DFT code's and VASP's mean charges of an element differed by 0.01 e in the median, and by about 0.3 e at most, in perchlorates, where our DFT code's match a calculation with all the electrons."}, "notes": ["A Bader charge is not an oxidation state: in a salt it's usually smaller, and in an alloy it also counts how the atoms share the space.", "Our own script averages the atoms' charges, and gives any maximum of the density on a bond between two like atoms of a non-metal or metalloid to those atoms.", "The values leave out spin–orbit coupling.", "The remaining notes are on the crystal's structure and ground state.", "Nearly all the compounds of At from which the hull is built are copies of like elements' compounds, so a missing competing phase is likelier than usual.", "Spin–orbit coupling, left out unless a result names it, is strong in At. In our r²SCAN tests it raised four astatides' formation energies by 0.2 eV per At atom, lowered KAtF₄'s by as much, and narrowed the astatides' gaps by up to 0.9 eV.", "The gap in r²SCAN+rVV10 is typically 20 to 30% too narrow, by our tests.", "With spin–orbit coupling a gap in r²SCAN+rVV10 is usually too narrow, so it needn't be nearer the real one than the gap without."], "values": {"mean_charges_e": {"Na": 0.86, "At": -0.85, "Cl": -0.92}, "mean_basin_volumes_Å3": {"Na": 10.4, "At": 59.4, "Cl": 41.2}}, "structure": {"cell": {"a": 7.9, "b": 13.667, "c": 7.87, "beta": 109.54}, "sites": [["Na", "4i", 0.275, 0, 0.7378], ["Na", "8j", 0.2291, 0.3482, 0.7329], ["At", "2a", 0, 0, 0], ["At", "4g", 0, 0.3292, 0], ["At", "4h", 0, 0.1663, 0.5], ["Cl", "2d", 0, 0.5, 0.5]], "relaxed_in": "r²SCAN+rVV10", "starting_structure": "a guess, made by putting other elements into another crystal's structure, with its cell estimated from like compounds, by learned potentials and a fit to DFT's volumes"}, "ground_state": {"method": "r²SCAN+rVV10", "program": "our DFT code", "energy_above_hull_meV_per_atom": 26, "magnetic_order": "none"}, "run_times": {"this_property": ["Our DFT code, r²SCAN+rVV10 single point with Bader charges (12 atoms, 96 k-points): 27 s on 16 vCPUs (Intel Xeon)."]}}